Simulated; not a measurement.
{"material": "P-6m2 MoC(10-10) on R-3m Sr₂NI(0001)", "family": "metals on semiconductors and insulators", "design": {"substrate": "Sr2NI", "film": "MoC", "fit": 1}, "method": "One abrupt interface between two stoichiometric slabs in vacuum, at 0 K, with the film strained to the substrate. Indices are on the axes of each space group's standard setting. Each crystal was relaxed beforehand in r²SCAN+rVV10 in VASP. The learned potential PET-MAD ranked its faces and endings, and with D3 chose the arrangement, and but for magnetic metals and some other magnets set the film's thinning and inner displacements and each slab's far face, which DFT holds as they are. r²SCAN+rVV10 in our DFT code (PAW, 480 eV, dipole correction) relaxed up to 6 Å on each side of the interface, and the same atoms of each slab alone, for up to three pairs of endings. The values are those of the pair with the highest work of separation less the cost of its two cuts, which is the potential's less what the bare slabs gain in DFT. Band edges are those of the unstrained bulk crystals in HSE06, plus any spin–orbit shift from r²SCAN in VASP, lined up by the atoms' potentials in each slab's middle, and followed to the interface along any field there.", "check_against_measurements": {"summary": "The barriers were compared with published measurements on 249 pairs, whatever face was measured and with a pair's two barriers related by its measured gap, and were 0.45 eV off for electrons and 0.53 for holes (root mean square), with the largest misses on wide gaps. Their differences between two substrates under one metal beat predicting none, though for electrons only narrowly without the gaps of over 5 eV, but those between two metals on one substrate didn't: they were 0.44 eV off against 0.38, though 70% of those measured at 0.2 eV or more had the right sign. The works were compared with those of 62 pairs, mostly from liquid drops on ceramics or glass and then raised by 28% (the median by which the solid metals' calculated surface energies exceed their liquids' measured surface tensions), and were 0.76 J/m² too high on average, most of all on nitrides, SiC and diamond, and their differences were worse than predicting none (1.04 against 0.54 J/m²). The dipole is unchecked. Where two metals' barriers were calculated to differ by 0.65 eV or more, the measured difference was typically a third of that, so a ranking of metals is the calculation's, and may not hold in real contacts. The 25 electron barriers that were calculated at 0.6 eV or less, with 1.5 eV or more for holes, were 0.5 eV too low on average. About a fifth of the library was added after this comparison: most of its magnets, ordered alloys and semimetals, every crystal of over 24 atoms, and those with Pr, Nd or a noble gas. Eleven electron barriers with those metals, seven of them Cr's, were then 0.77 eV off, or 0.43 without Cr on BN, which was 2.2 eV too low. Three more were stopped unfinished.", "properties": {"electron barrier": {"bar": "missed, with an error in a change of substrate of 0.63 eV, against a bar of 0.40 and 1.31 for predicting no change", "least_change_taken_as_resolved": "0.65 eV"}, "hole barrier": {"bar": "missed, with an error in a change of substrate of 0.80 eV, against a bar of 0.40 and 1.71 for predicting no change", "least_change_taken_as_resolved": "0.8 eV"}}, "failed": {"a barrier's change between two metals on one substrate": "an error of 0.44 eV, against a bar of 0.40 and 0.38 for predicting no change", "work of separation": "an error in a change of 1.04 J/m², against a bar of 0.45 and 0.54 for predicting no change"}}, "known_limit": "Against measurements of liquid metals on crystals with a gap, this method's works of separation did worse than predicting no change. They are those of ideal, clean faces, and can be many times the measured ones, above all on diamond, SiC and nitrides. Our DFT code often warns that a k-mesh, which is shifted off Γ, lacks the crystal's symmetry. For 107 bulk crystals with that warning, the HSE06 gaps were within 0.1 eV of VASP's. Its effect on the slabs is untested.", "warnings": ["Nothing tests how far the two crystals would react in time, or whether this interface could be grown. Other faces, endings or oxygen contents can give very different values."], "caution": "Some of these results are doubtful; see the notes after them.", "substrate": {"formula": "Sr2NI", "space_group": "R-3m", "lattice_lengths_A": [4.003, 4.003, 23.135], "face": "(0001)", "cells_in_the_ending": 2, "outer_planes_before_relaxing": "I, Sr₂ at 2.5 Å", "on_the_relaxed_bare_face": "each element's outermost atom lies at a depth of 0.0 Å for I, 2.4 Å for Sr and 3.7 Å for N", "hse06_gap_eV": 2.8, "r2scan_rvv10_gap_without_spin_orbit_coupling_eV": 2.2, "spin_orbit_coupling_included": true, "bare_ionisation_energy_eV": 5.94, "bare_electron_affinity_eV": 3.14}, "film": {"formula": "MoC", "space_group": "P-6m2", "lattice_lengths_A": [2.909, 2.909, 2.82], "face": "(10-10)", "cells_in_the_ending": 1, "outer_planes_before_relaxing": "C, Mo at 0.8 Å, C at 2.5 Å", "on_the_relaxed_bare_face": "each element's outermost atom lies at a depth of 0.0 Å for C and 0.6 Å for Mo", "note": "The lattice lengths are the unstrained crystal's, and the bare levels the strained film's.", "bare_work_function_eV": 5.35}, "fit": "10 cells of MoC(10-10) on 6 of Sr₂NI(0001), with [1-213] along [1-210], in 83.3 Å² and 172 atoms; the film is strained by +3.3% and −1.7% in the plane and −0.5% along its normal", "values": {"electron_barrier_eV": 1.88, "hole_barrier_eV": 0.92, "work_of_separation_J_per_m2": 0.21, "shortest_distance_across_A": 3.44, "interface_dipole_eV": 0.34}, "standard_errors": {}, "definitions": {"electron_barrier_eV": "The substrate's conduction edge less the Fermi level.", "hole_barrier_eV": "The Fermi level less the substrate's valence edge.", "work_of_separation_J_per_m2": "The energy to part the interface into two relaxed slabs, with the film still strained.", "shortest_distance_across_A": "The shortest distance between an atom of the substrate and one of the film.", "interface_dipole_eV": "How far joining raises the film's levels against the substrate's, from where a common vacuum level puts them."}, "search": ["the learned potential PET-MAD, with D3's dispersion, relaxed 32 placings, and has a work of separation of 0.17 J/m² for this one", "Sr₂NI(0001) is made neutral by a partly filled outer plane, and ends, before relaxing and in 2 cells of its face, in I, Sr₂ at 2.5 Å", "MoC ends, before relaxing and in one cell of its face, in C, Mo at 0.8 Å, C at 2.5 Å"], "other_endings": [], "bonding": "shortest distance across 3.44 Å (C–I, the film's atom first); contacts within 1.17 times their covalent radii and 0.7 Å of both atoms' shortest: none", "structure": {"cell_A": [[-8.005, 0.0, 0.0], [-2.001, -10.399, 0.0], [0.0, 0.0, 50.4]], "symbols": "I Sr Sr N N Sr Sr I I Sr Sr N N Sr Sr I I Sr Sr N N Sr Sr I I Sr Sr N N Sr Sr I I Sr Sr N N Sr Sr I I Sr Sr N N Sr Sr I I Sr Sr N N Sr Sr I I Sr Sr N N Sr Sr I I Sr Sr N N Sr Sr I Mo C Mo C Mo C Mo C Mo C Mo C Mo C Mo C Mo C Mo C Mo C Mo C Mo C Mo C Mo C Mo C Mo C Mo C Mo C Mo C Mo C Mo C Mo C Mo C Mo C Mo C Mo C Mo C Mo C Mo C Mo C Mo C Mo C Mo C Mo C Mo C Mo C Mo C Mo C Mo C Mo C Mo C Mo C Mo C Mo C Mo C Mo C Mo C Mo C Mo C", "substrate_atoms": 72, "positions_from_the_learned_potential_A": [[-6.04, -5.79, 6.91], [-7.96, -6.91, 9.34], [-6.06, -3.5, 9.27], [-8.03, -4.63, 10.65], [-1.98, -8.08, 10.61], [-2.01, -5.79, 11.92], [-5.99, -5.77, 11.95], [-4.0, -6.93, 14.46], [-8.01, -6.93, 14.46], [-8.01, -4.62, 17.0], [-2.0, -8.09, 17.0], [-6.0, -5.78, 18.32], [-2.0, -5.78, 18.32], [-8.01, -6.93, 19.63], [-4.0, -6.93, 19.63], [-2.0, -8.09, 22.17], [-8.01, -4.62, 22.17], [-6.03, -5.78, 24.68], [-2.0, -5.77, 24.72], [-4.0, -6.91, 26.0], [-8.04, -6.95, 26.01], [-5.96, -8.06, 27.34], [-2.03, -8.12, 27.3], [-6.12, -5.85, 29.71], [-4.04, -9.26, 6.91], [-5.96, -10.38, 9.34], [-4.06, -6.97, 9.27], [-6.02, -8.1, 10.65], [-5.99, -1.14, 10.61], [-8.02, -9.25, 11.92], [-3.99, -9.24, 11.95], [-8.01, -0.0, 14.46], [-4.0, -0.0, 14.46], [-6.0, -8.09, 17.0], [-6.0, -1.16, 17.0], [-4.0, -9.24, 18.32], [-8.01, -9.24, 18.32], [-6.0, -10.4, 19.63], [-10.01, -10.4, 19.63], [-6.0, -1.16, 22.17], [-6.0, -8.09, 22.17], [-4.01, -9.25, 24.69], [-8.0, -9.23, 24.69], [-9.99, -10.38, 25.98], [-4.01, -0.01, 26.0], [-1.92, -1.12, 27.37], [-6.0, -1.16, 27.26], [-4.02, -9.23, 29.69], [-8.04, -2.33, 6.91], [-1.96, -3.44, 9.34], [-0.06, -0.03, 9.27], [-2.02, -1.16, 10.65], [-3.99, -4.61, 10.61], [-4.02, -2.32, 11.92], [-7.99, -2.3, 11.95], [-6.0, -3.47, 14.46], [-2.0, -3.47, 14.46], [-2.0, -1.16, 17.0], [-4.0, -4.62, 17.0], [-8.01, -2.31, 18.32], [-4.0, -2.31, 18.32], [-2.0, -3.47, 19.63], [-6.0, -3.47, 19.63], [-4.0, -4.62, 22.17], [-2.0, -1.16, 22.17], [-8.01, -2.32, 24.69], [-3.98, -2.31, 24.71], [-6.0, -3.46, 25.98], [-2.04, -3.48, 26.06], [-7.97, -4.57, 27.36], [-4.08, -4.67, 27.32], [-7.8, -2.21, 29.69], [-6.78, -6.42, 43.49], [-6.78, -4.35, 42.82], [-7.79, -5.38, 41.08], [-7.79, -3.31, 40.24], [-6.79, -6.42, 38.57], [-6.79, -4.35, 37.73], [-7.79, -5.38, 36.07], [-7.79, -3.31, 35.28], [-8.78, -4.35, 33.54], [-6.79, -4.34, 33.03], [-6.78, -2.26, 43.49], [-6.78, -0.19, 42.82], [-7.79, -1.22, 41.08], [-9.79, -9.55, 40.24], [-6.79, -2.26, 38.57], [-6.79, -0.19, 37.73], [-7.79, -1.22, 36.07], [-9.79, -9.54, 35.28], [-0.78, -0.18, 33.55], [-6.8, -0.19, 33.03], [-4.78, -4.34, 43.49], [-4.78, -2.27, 42.82], [-5.78, -3.3, 41.08], [-5.79, -1.23, 40.24], [-4.79, -4.34, 38.57], [-4.78, -2.27, 37.73], [-5.79, -3.31, 36.07], [-5.79, -1.23, 35.27], [-6.78, -2.25, 33.54], [-4.79, -2.27, 33.02], [-2.78, -6.42, 43.49], [-2.78, -4.35, 42.82], [-3.78, -5.38, 41.08], [-3.79, -3.31, 40.24], [-2.78, -6.42, 38.57], [-2.78, -4.35, 37.73], [-3.78, -5.38, 36.07], [-3.79, -3.31, 35.28], [-4.79, -4.33, 33.54], [-2.79, -4.35, 33.02], [-4.78, -0.19, 43.49], [-6.78, -8.51, 42.82], [-7.79, -9.54, 41.08], [-7.79, -7.47, 40.24], [-4.79, -0.18, 38.57], [-6.79, -8.51, 37.73], [-7.79, -9.54, 36.07], [-7.79, -7.47, 35.27], [-8.78, -8.5, 33.54], [-6.78, -8.51, 33.02], [-2.78, -2.26, 43.49], [-2.78, -0.19, 42.82], [-3.78, -1.22, 41.08], [-5.79, -9.55, 40.24], [-2.78, -2.26, 38.57], [-2.78, -0.19, 37.73], [-3.78, -1.23, 36.07], [-5.79, -9.55, 35.27], [-4.78, -0.18, 33.54], [-2.78, -0.19, 33.04], [-8.78, -4.34, 43.49], [-0.78, -2.27, 42.82], [-1.78, -3.3, 41.08], [-1.78, -1.23, 40.24], [-8.79, -4.34, 38.57], [-0.78, -2.27, 37.73], [-1.78, -3.3, 36.07], [-1.79, -1.23, 35.28], [-2.79, -2.27, 33.54], [-0.79, -2.27, 33.04], [-4.78, -8.5, 43.49], [-4.78, -6.43, 42.82], [-5.78, -7.46, 41.08], [-5.79, -5.39, 40.24], [-4.79, -8.5, 38.57], [-4.78, -6.43, 37.73], [-5.79, -7.46, 36.06], [-5.79, -5.39, 35.27], [-6.78, -6.43, 33.54], [-4.79, -6.43, 33.04], [-0.78, -0.19, 43.49], [-2.78, -8.51, 42.82], [-3.78, -9.54, 41.08], [-3.79, -7.47, 40.24], [-0.78, -0.18, 38.57], [-2.78, -8.51, 37.73], [-3.78, -9.55, 36.07], [-3.79, -7.47, 35.28], [-4.78, -8.5, 33.55], [-2.79, -8.51, 33.04], [-8.78, -8.5, 43.49], [-8.79, -6.43, 42.82], [-1.78, -7.46, 41.08], [-1.78, -5.39, 40.24], [-8.79, -8.5, 38.57], [-8.79, -6.43, 37.73], [-1.78, -7.46, 36.07], [-1.79, -5.39, 35.28], [-2.78, -6.41, 33.54], [-8.79, -6.43, 33.02]], "relaxed_positions_A": [[-6.04, -5.79, 6.91], [-7.96, -6.91, 9.34], [-6.06, -3.5, 9.27], [-8.03, -4.63, 10.65], [-1.98, -8.08, 10.61], [-2.01, -5.79, 11.92], [-5.99, -5.77, 11.95], [-4.0, -6.93, 14.46], [-8.01, -6.93, 14.46], [-8.01, -4.62, 17.0], [-2.0, -8.09, 17.0], [-6.0, -5.78, 18.32], [-2.0, -5.78, 18.32], [-8.01, -6.93, 19.63], [-4.0, -6.93, 19.63], [-2.0, -8.09, 22.17], [-8.01, -4.62, 22.17], [-6.02, -5.78, 24.7], [-2.0, -5.77, 24.73], [-3.99, -6.92, 26.01], [-8.03, -6.94, 26.02], [-5.96, -8.07, 27.35], [-2.04, -8.11, 27.31], [-6.07, -5.81, 29.73], [-4.04, -9.26, 6.91], [-5.96, -10.38, 9.34], [-4.06, -6.97, 9.27], [-6.02, -8.1, 10.65], [-5.99, -1.14, 10.61], [-8.02, -9.25, 11.92], [-3.99, -9.24, 11.95], [-8.01, 0.0, 14.46], [-4.0, 0.0, 14.46], [-6.0, -8.09, 17.0], [-6.0, -1.16, 17.0], [-4.0, -9.24, 18.32], [-8.01, -9.24, 18.32], [-6.0, -10.4, 19.63], [-10.01, -10.4, 19.63], [-6.0, -1.16, 22.17], [-6.0, -8.09, 22.17], [-4.01, -9.25, 24.7], [-7.99, -9.23, 24.71], [-9.99, -10.39, 25.99], [-4.01, -0.01, 26.02], [-1.94, -1.13, 27.37], [-6.03, -1.17, 27.28], [-4.0, -9.23, 29.72], [-8.04, -2.33, 6.91], [-1.96, -3.44, 9.34], [-0.06, -0.03, 9.27], [-2.02, -1.16, 10.65], [-3.99, -4.61, 10.61], [-4.02, -2.32, 11.92], [-7.99, -2.3, 11.95], [-6.0, -3.47, 14.46], [-2.0, -3.47, 14.46], [-2.0, -1.16, 17.0], [-4.0, -4.62, 17.0], [-8.01, -2.31, 18.32], [-4.0, -2.31, 18.32], [-2.0, -3.47, 19.63], [-6.0, -3.47, 19.63], [-4.0, -4.62, 22.17], [-2.0, -1.16, 22.17], [-8.02, -2.32, 24.7], [-3.98, -2.31, 24.72], [-5.99, -3.46, 25.99], [-2.02, -3.48, 26.05], [-7.97, -4.59, 27.36], [-4.07, -4.65, 27.32], [-7.89, -2.26, 29.71], [-6.78, -6.43, 43.51], [-6.79, -4.35, 42.84], [-7.79, -5.38, 41.1], [-7.79, -3.31, 40.26], [-6.79, -6.42, 38.59], [-6.79, -4.35, 37.76], [-7.79, -5.39, 36.08], [-7.79, -3.31, 35.28], [-8.79, -4.35, 33.56], [-6.79, -4.34, 32.99], [-6.78, -2.27, 43.51], [-6.79, -0.19, 42.84], [-7.79, -1.22, 41.1], [-9.79, -9.55, 40.26], [-6.79, -2.26, 38.59], [-6.79, -0.19, 37.76], [-7.79, -1.22, 36.09], [-9.79, -9.55, 35.28], [-0.78, -0.18, 33.57], [-6.8, -0.18, 32.97], [-4.78, -4.35, 43.51], [-4.79, -2.27, 42.84], [-5.79, -3.3, 41.1], [-5.79, -1.23, 40.26], [-4.79, -4.34, 38.59], [-4.79, -2.27, 37.76], [-5.79, -3.3, 36.08], [-5.79, -1.23, 35.26], [-6.78, -2.27, 33.56], [-4.79, -2.26, 32.95], [-2.78, -6.43, 43.51], [-2.78, -4.35, 42.84], [-3.79, -5.38, 41.1], [-3.79, -3.31, 40.26], [-2.79, -6.42, 38.59], [-2.79, -4.35, 37.76], [-3.79, -5.39, 36.08], [-3.79, -3.31, 35.27], [-4.78, -4.34, 33.56], [-2.78, -4.34, 32.97], [-4.78, -0.19, 43.51], [-6.79, -8.51, 42.84], [-7.79, -9.54, 41.1], [-7.79, -7.47, 40.26], [-4.79, -0.18, 38.59], [-6.79, -8.51, 37.76], [-7.79, -9.55, 36.08], [-7.78, -7.46, 35.26], [-8.79, -8.51, 33.56], [-6.78, -8.51, 32.95], [-2.78, -2.27, 43.51], [-2.78, -0.19, 42.84], [-3.79, -1.22, 41.1], [-5.79, -9.55, 40.26], [-2.79, -2.26, 38.59], [-2.79, -0.19, 37.76], [-3.79, -1.23, 36.08], [-5.79, -9.54, 35.27], [-4.79, -0.18, 33.55], [-2.78, -0.19, 33.01], [-8.79, -4.35, 43.51], [-0.78, -2.27, 42.84], [-1.78, -3.3, 41.1], [-1.79, -1.23, 40.26], [-8.79, -4.34, 38.59], [-0.78, -2.27, 37.76], [-1.79, -3.31, 36.09], [-1.78, -1.22, 35.29], [-2.79, -2.26, 33.57], [-0.79, -2.26, 33.03], [-4.78, -8.51, 43.51], [-4.79, -6.43, 42.84], [-5.79, -7.46, 41.1], [-5.79, -5.39, 40.26], [-4.79, -8.5, 38.59], [-4.79, -6.43, 37.76], [-5.79, -7.47, 36.08], [-5.79, -5.38, 35.26], [-6.79, -6.43, 33.55], [-4.78, -6.43, 33.0], [-0.78, -0.19, 43.51], [-2.78, -8.51, 42.84], [-3.79, -9.54, 41.1], [-3.79, -7.47, 40.26], [-0.79, -0.18, 38.59], [-2.79, -8.51, 37.76], [-3.79, -9.55, 36.09], [-3.78, -7.46, 35.28], [-4.79, -8.5, 33.56], [-2.78, -8.5, 33.02], [-8.79, -8.51, 43.51], [-8.79, -6.43, 42.84], [-1.78, -7.46, 41.1], [-1.79, -5.39, 40.26], [-8.79, -8.5, 38.59], [-8.79, -6.43, 37.76], [-1.78, -7.47, 36.09], [-1.78, -5.38, 35.27], [-2.78, -6.42, 33.56], [-8.79, -6.42, 32.97]], "largest_force_eV_per_A": 0.074}, "notes_on_the_results": {"warnings": ["Sr₂NI's bare levels, and so the dipole, are those of its partly filled plane, and may be far from a real surface's. So may the line-up, where the crystals hardly bond."]}, "run_times": ["structure search with the learned potential PET-MAD and D3 (172 atoms): 296 s on 16 vCPUs (AMD EPYC).", "r²SCAN+rVV10 potentials and edges of a bulk crystal in our DFT code (4 atoms): 5 s on 16 vCPUs (AMD EPYC).", "HSE06 band edges of a bulk crystal in our DFT code (4 atoms): 7 s on 16 vCPUs (AMD EPYC).", "r²SCAN+rVV10 relaxation of a slab in our DFT code, 3 runs (72 to 172 atoms): 145 to 1,331 s each on 16 vCPUs (Intel Xeon).", "r²SCAN+rVV10 single point of a slab in our DFT code (172 atoms): 210 s on 60 vCPUs (AMD EPYC).", "r²SCAN+rVV10 single point of a slab in our DFT code, 2 runs (72 to 100 atoms): 135 to 251 s each on 16 vCPUs (Intel Xeon)."]}